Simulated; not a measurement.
{"reaction": "Mo(PhMe)2 + OH → Mo(cyclo[C(CH2)CHCHCHCHCH])(PhMe) + H2O", "what": "Abstraction in the gas: OH takes H from C.", "abbreviations": {"PhMe": "toluene, C7H8"}, "about": "One reaction of two uncharged molecules in the gas. The first is a precursor for atomic layer or chemical vapour deposition, a fragment of one or the product of its earlier exchanges, and the other a co-reactant, etchant, by-product or radical that it may meet. Such reactions run where doses overlap, and are only analogues of those on a surface. The reaction was listed by rule, so the same pair may react faster in another way, and its molecules may never have been made. Each is taken as a monomer, though some, such as BH3 and many of Al's, dimerise. Formulas show which atoms are joined, and no multiple bonds.", "method": {"program": "PySCF 2.15.1, in Gaussian basis sets with density fitting. Elements beyond Kr have scalar-relativistic core potentials, and lighter ones no relativity.", "search": "The learned potential OrbMol-v2 searched each molecule's shapes, conformers and spins. It sought the path from random guesses with the bonds half made, and by drawing the free molecules together, and followed each saddle down on both sides. Isomers of one complex are taken to interconvert freely.", "structures": "The lowest few forms of each molecule and the lowest path's saddles were relaxed in ωB97X-D3(BJ), in def2-TZVP with def2-SVP on C and H. So were that path's intermediates, and the reactants' complex and the deepest one where the potential binds them by over 34 kJ/mol, in one whole spin. That functional also gave the harmonic vibrations (by finite differences), the dipoles, the Mayer bond orders and the Hirshfeld charges, whose free atoms are spherical, spin-restricted Hartree–Fock ones.", "energies": "Single points on those structures in def2-TZVPD, with no counterpoise correction. ωB97M-V is the main method, and each molecule has the spin that is lowest in it. Open shells are unrestricted, and so is a singlet saddle, pair's complex or molecule with a partly filled d shell, where ωB97X-D3(BJ) finds that lower. Those states were tested for stability only in that functional, from which the others start. The d⁰ molecules of Cr, Ru and Os were tested too, unless a doubt says otherwise, but are taken as open shells only where all four functionals prefer that by 8 kJ/mol or more, since exact exchange favours it. Other singlet molecules are restricted and untested. r²SCAN has no exact exchange, and usually puts barriers too low. Spin–orbit coupling is left out, but for the levels of free O, OH and halogen atoms, which are from separate first-order PBE0 runs in our DFT code.", "thermal_terms": "Ideal gases at 1 bar, of rigid rotors with unscaled harmonic vibrations, each in one conformer. The entropy of modes under about 100 cm⁻¹ is damped by Grimme's formula. All the methods share these terms.", "rates": "Transition-state theory from the free reactants over each saddle, with Eckart's tunnelling. That is in series with their meeting, as hard spheres 5 Å across, and with the products' parting, by detailed balance with such a meeting (or for a single product, with its falling apart at kT/h). They're forward rates, in the limit of high pressure, with any complex in a steady state. An error of 10 kJ/mol changes one eightfold at 300 °C. The shared entropies' error can be tenfold too, and isn't in the spread."}, "known_errors": ["Against measurements on small molecules, ωB97M-V missed three of our five marks. Its reaction enthalpies are off by 7 kJ/mol on average (8%) in 27 cases with no transition metal, which passed, and by 20 (24%) in 14 with one, which missed. Its 16 rates of abstraction are off threefold on average, which passed. Its 12 other rates are off twentyfold, and their changes between like cases by 106%, which missed. The worst are its only two of transition metals: Ti(NMe2)4 with NH3 is ten million times too slow, for no known reason, and Fe(CO)4 with H2, which changes spin, 20,000 times too fast. Its 20 activation energies are off by 7 kJ/mol (42%), which missed. In that order CCSD(T), which lacks that Ti case, is off by 6%, 16%, elevenfold, eightfold and 21%. Four more cases have no calculated rate. Nearly all the rates are of silanes and germanes, and none is of Mo, W, Ru, Rh or Ir, nor of an exchange between centres, a silylation, an addition to an oxo or a transfer of O.", "In 47 random cases with a rate, most of them small, a separate search from other random starts gave one over ten times higher in 1 (2%), by 300,000 times, and over ten times lower in 2.", "DFT refines only the potential's lowest saddle for a stage, unless that fails. "], "molecules": {"Mo(PhMe)2": {"spin": "singlet", "reacting_bonds": ["C–H 1.10 Å, order 0.96"], "charges_e": ["Mo +0.24", "C -0.11"], "dipole_D": 0.47, "symmetry_number": 2}, "OH": {"spin": "doublet", "dipole_D": 1.75, "symmetry_number": 1}, "Mo(cyclo[C(CH2)CHCHCHCHCH])(PhMe)": {"spin": "doublet", "charges_e": ["Mo +0.39"], "dipole_D": 2.68, "symmetry_number": 1}, "H2O": {"spin": "singlet", "reacting_bonds": ["O–H 0.96 Å, order 1.00"], "dipole_D": 2.05, "symmetry_number": 2}}, "reaction_enthalpy_at_298_K_kJ_mol": {"ωB97M-V": -126.4, "PW6B95-D3(BJ)": -115.3, "PBE0-D3(BJ)": -122.6, "r²SCAN-D4": -129.2, "range": "13.9 kJ/mol, 11% of their mean size", "signs": "agree"}, "of_which_zero_point_kJ_mol": 0.6, "reaction_entropy_at_298_K_J_mol_K": 24.0, "ωB97M-V_reaction_free_energy_at_1_bar_kJ_mol": {"100 °C": -135.2, "200 °C": -137.3, "300 °C": -139.4, "400 °C": -141.4}, "paths": [{"whole_spin": "doublet", "tries": 224, "path": "The lowest found. A lower one may exist.", "stages": [{"saddle_between": "the reactants' complex and the products' complex, by descents on the potential, whose saddle is like this one", "imaginary_mode_cm-1": "621i", "enthalpy_over_the_free_reactants_at_298_K_kJ_mol": {"ωB97M-V": -96.2, "PW6B95-D3(BJ)": -81.4, "PBE0-D3(BJ)": -102.5, "r²SCAN-D4": -116.1, "range": "34.7 kJ/mol, 35% of their mean size", "signs": "agree"}, "of_which_zero_point_kJ_mol": -1.1, "entropy_at_298_K_J_mol_K": -139.3, "parting": ["C–H 1.27 Å, order 0.63"], "forming": ["O–H 1.39 Å, order 0.38"], "charge_on_the_first_reactants_atoms_e": 0.39, "spin_on_them": 1.0, "structure_Å": "Mo 0.00 0.00 0.00; C 2.02 -2.18 -1.93; H 2.03 -3.25 -1.70; H 2.92 -1.62 -1.22; H 2.33 -2.01 -2.97; C 0.71 -1.58 -1.66; C -0.21 -2.14 -0.72; H 0.09 -3.04 -0.18; C -1.51 -1.59 -0.51; H -2.19 -2.08 0.19; C -1.90 -0.41 -1.19; H -2.88 0.03 -1.01; C -0.96 0.25 -2.03; H -1.22 1.19 -2.50; C 0.34 -0.32 -2.23; H 1.06 0.20 -2.86; C 2.19 -1.52 2.15; H 2.93 -1.76 1.37; H 1.52 -2.37 2.33; H 2.74 -1.32 3.09; C 1.42 -0.29 1.76; C 0.10 -0.06 2.23; H -0.38 -0.79 2.89; C -0.63 1.11 1.84; H -1.65 1.26 2.20; C -0.03 2.06 0.97; H -0.59 2.93 0.64; C 1.27 1.80 0.44; H 1.70 2.48 -0.29; C 1.99 0.63 0.84; H 2.95 0.35 0.36; O 3.88 -0.99 -0.44; H 4.73 -1.20 -0.84"}], "lowest_complexes_found": [{"what": "the products' complex", "enthalpy_over_the_free_reactants_at_298_K_kJ_mol": {"ωB97M-V": -156.7, "PW6B95-D3(BJ)": -142.4, "PBE0-D3(BJ)": -155.5, "r²SCAN-D4": -161.4, "range": "19.0 kJ/mol, 12% of their mean size", "signs": "agree"}, "entropy_at_298_K_J_mol_K": -112.4, "parting": ["C–H 2.12 Å, order 0.11"], "forming": ["O–H 0.98 Å, order 0.95"], "charge_on_the_first_reactants_atoms_e": 0.16, "spin_on_them": 1.0}, {"what": "the reactants' complex", "enthalpy_over_the_free_reactants_at_298_K_kJ_mol": {"ωB97M-V": -113.0, "PW6B95-D3(BJ)": -92.2, "PBE0-D3(BJ)": -104.6, "r²SCAN-D4": -109.1, "range": "20.8 kJ/mol, 20% of their mean size", "signs": "agree"}, "entropy_at_298_K_J_mol_K": -140.4, "parting": ["C–H 1.11 Å, order 0.92"], "forming": ["O–H 2.21 Å, order 0.09"], "other_bonds_between_the_two": ["H–O 1.81 Å, order 0.15", "H–O 1.81 Å, order 0.15"], "charge_on_the_first_reactants_atoms_e": 0.49, "spin_on_them": 1.0}]}], "rates": {"°C": [100, 200, 300, 400], "log10_rate_constant_cm3_per_molecule_and_s": {"ωB97M-V": [-9.3, -9.2, -9.2, -9.1], "PW6B95-D3(BJ)": [-9.3, -9.2, -9.2, -9.1], "PBE0-D3(BJ)": [-9.3, -9.2, -9.2, -9.1], "r²SCAN-D4": [-9.3, -9.2, -9.2, -9.1], "range": [0.0, 0.0, 0.0, 0.0]}, "ωB97M-V_log10_chance_per_collision": [0.0, 0.0, 0.0, 0.0], "ωB97M-V_limited_at_300_°C_by": "the reactants' meeting, so this is only a ceiling, and the need to line up can make the real rate far lower", "ωB97M-V_tunnelling_factor_at_the_highest_saddle": [1.0, 1.0, 1.0, 1.0]}, "doubts": ["Some of these results are doubtful; see the notes after them."], "notes_on_the_results": {"doubts": ["Its highest saddle lies below the free reactants in electronic energy, where transition-state theory overstates the rate. No barrier was sought on the way into the complex before it."]}, "run_times": ["search over shapes, conformers and spins, with the learned potential OrbMol-v2, 2 runs (30 to 31 atoms): 199 to 245 s each on 16 vCPUs (AMD EPYC).", "ωB97X-D3(BJ) relaxations and vibrations, and single points in four functionals, in PySCF, 2 runs (30 to 31 atoms): 4,931 to 7,418 s each on 16 vCPUs (AMD EPYC).", "search over shapes, conformers and spins, with the learned potential OrbMol-v2, 2 runs (2 to 3 atoms): 9 to 13 s each on 4 vCPUs (Intel Xeon).", "ωB97X-D3(BJ) relaxations and vibrations, and single points in four functionals, in PySCF, 2 runs (2 to 3 atoms): 7 to 18 s each on 4 vCPUs (AMD EPYC).", "search for a reaction's path, with the learned potential OrbMol-v2, 2 runs (33 atoms): 2,173 to 2,300 s each on 16 vCPUs (AMD EPYC).", "ωB97X-D3(BJ) saddle search and vibrations, and single points in four functionals, in PySCF (33 atoms): 9,217 s on 16 vCPUs (AMD EPYC).", "ωB97X-D3(BJ) relaxation of a complex, its vibrations, and single points in four functionals, in PySCF, 2 runs (33 atoms): 5,915 to 10,311 s each on 16 vCPUs (AMD EPYC)."]}